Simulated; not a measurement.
{"material": "A monolayer of CuInP₂Se₆, of CuInP₂S₆'s type, in a vertical field", "series": ["A monolayer of CuInP₂Se₆, of CuInP₂S₆'s type: the vertical field changes"], "method": "Plane-wave PAW DFT in VASP, for free-standing layers, in r²SCAN+rVV10, PBEsol and LDA at 600 eV and 6×6 k-points. Each method's structures were relaxed with no field or carriers, and their atoms are held, so only the electrons respond. A uniform field is applied across the layers, with a dipole correction. The stated field is the one in the vacuum, which is D/ε₀, and is positive upward. HSE06 gives single points on the r²SCAN+rVV10 structures, at 450 eV and 3×3 k-points. Levels are generalised Kohn–Sham ones, on the mesh and the lines of symmetry, or for HSE06 on its mesh and at the main method's edges and valleys. There is no spin or spin–orbit coupling. Each layer's type of structure is assumed, and it may never have been made in that form. The FFT grids are set by hand, so that compared runs share them, and VASP warns wherever one is under its accurate size.", "definitions": "The cell is hexagonal, with 10 atoms. The polar shift is the height of the mobile ion (Cu or Ag) over the middle of the chalcogens' two planes. The top of the reversal is the highest point of the path by which every cell reverses at once, with the lattice held and with no field or carriers. Its mirror image is then as high, and a path through a symmetric midway form crosses both. The opposite polarity is the polar form's mirror image, and so has these gaps and energies, and the opposite steps, at the opposite fields. The potential's step is the electrostatic potential in the vacuum above less that below, and so is positive where the dipole points up. Here the applied field's own drop is taken out, so the step has the layers' own dipole and the induced one. The screened thickness is the step's slope against the field, which for a uniform slab is its thickness times 1 − 1/ε. A gap is null where it wasn't calculated, or where the vacuum's own levels come near the conduction edge. Each list runs over the stated points.", "known_errors": ["The response to a field wasn't checked against measurements.", "With the atoms held, the lattice's own response is missing.", "Band edges and gaps weren't checked against measurements. These methods' gaps, HSE06's included, are usually under a free layer's quasiparticle gap."], "fields_V_per_nm": [-2, -1, -0.4, 0, 0.4, 1, 2], "polar form": {"potential's_step_mV": {"r²SCAN+rVV10": [-723.7, -174.8, 154.7, 374.1, 593.7, 923.0, 1472.0], "PBEsol": [-796.4, -240.1, 93.7, 316.1, 538.6, 872.3, 1428.6], "LDA": [-799.1, -243.5, 89.9, 312.1, 534.3, 867.6, 1423.3], "HSE06": [-715.9, null, null, 375.3, null, null, 1466.3]}, "screened_thickness_A": {"r²SCAN+rVV10": 5.49, "PBEsol": 5.56, "LDA": 5.56, "HSE06": 5.46}, "gap_eV": {"r²SCAN+rVV10": [1.419, 1.416, 1.413, 1.411, 1.408, 1.405, 1.397], "PBEsol": [1.01, 1.007, 1.004, 1.002, 1.0, 0.996, 0.988], "LDA": [0.983, 0.979, 0.976, 0.973, 0.971, 0.966, 0.958], "HSE06": [2.051, null, null, 2.05, null, null, 2.041]}}, "energies_meV_per_cell": {"the top of the reversal over the polar form": {"r²SCAN+rVV10": [100.78, 107.91, 112.27, 115.2, 118.17, 122.66, 130.26], "PBEsol": [53.32, 57.99, 60.86, 62.8, 64.76, 67.75, 72.84], "LDA": [46.15, 50.54, 53.23, 55.05, 56.89, 59.68, 64.43]}, "the mirror image of the reversal's top over the polar form": {"r²SCAN+rVV10": [100.78, 107.91, 112.27, 115.2, 118.17, 122.65, 130.26], "PBEsol": [48.31, 55.48, 59.86, 62.8, 65.76, 70.25, 77.85], "LDA": [40.69, 47.81, 52.14, 55.05, 57.98, 62.41, 69.89]}}, "r²SCAN+rVV10_structure_of_the_polar_form": {"cell_A": [[5.5561, -3.2078, 0.0], [5.5561, 3.2078, 0.0], [0.0, 0.0, 18.0]], "fractional_positions": {"Cu": "0.3333 0.3333 0.5726", "In": "0.6667 0.6667 0.4853", "P": "0.0000 0.0000 0.5599; 0.0000 0.0000 0.4349", "Se": "0.9712 0.3426 0.5974; 0.6617 0.3153 0.4028; 0.6862 0.9712 0.5974; 0.0230 0.6617 0.4028; 0.3426 0.6862 0.5974; 0.3153 0.0230 0.4028"}}, "run_times": ["r²SCAN+rVV10 relaxation in VASP, 4 runs (10 atoms): 776 to 1,123 s each on 32 vCPUs (AMD EPYC, Intel Xeon).", "r²SCAN+rVV10 relaxation in VASP, 6 runs (10 atoms): 647 to 1,886 s each on 16 vCPUs (AMD EPYC).", "r²SCAN+rVV10 elastic band in VASP, 4 runs (10 atoms): 1,563 to 3,512 s each on 32 vCPUs (AMD EPYC, Intel Xeon).", "r²SCAN+rVV10 single point and bands in a field in VASP, 12 runs (10 atoms): 258 to 367 s each on 32 vCPUs (AMD EPYC, Intel Xeon).", "r²SCAN+rVV10 single point and bands in VASP, 2 runs (10 atoms): 276 to 310 s each on 32 vCPUs (AMD EPYC).", "PBEsol relaxation in VASP, 2 runs (10 atoms): 253 to 614 s each on 8 vCPUs (AMD EPYC, Intel Xeon).", "PBEsol relaxation in VASP, 6 runs (10 atoms): 659 to 1,568 s each on 16 vCPUs (AMD EPYC).", "PBEsol elastic band in VASP, 5 runs (10 atoms): 1,220 to 2,713 s each on 32 vCPUs (AMD EPYC, Intel Xeon).", "PBEsol single point and bands in a field in VASP, 6 runs (10 atoms): 136 to 272 s each on 16 vCPUs (AMD EPYC).", "PBEsol single point and bands in VASP (10 atoms): 161 s on 16 vCPUs (AMD EPYC).", "PBEsol single point and bands in a field in VASP, 6 runs (10 atoms): 123 to 229 s each on 32 vCPUs (AMD EPYC, Intel Xeon).", "PBEsol single point and bands in VASP (10 atoms): 209 s on 32 vCPUs (AMD EPYC).", "LDA relaxation in VASP, 2 runs (10 atoms): 294 to 602 s each on 8 vCPUs (AMD EPYC, Intel Xeon).", "LDA relaxation in VASP, 5 runs (10 atoms): 603 to 1,340 s each on 16 vCPUs (AMD EPYC).", "LDA elastic band in VASP, 3 runs (10 atoms): 1,836 to 2,403 s each on 32 vCPUs (AMD EPYC, Intel Xeon).", "LDA single point and bands in a field in VASP, 6 runs (10 atoms): 178 to 260 s each on 16 vCPUs (AMD EPYC, Intel Xeon).", "LDA single point and bands in VASP (10 atoms): 137 s on 16 vCPUs (AMD EPYC).", "LDA single point and bands in a field in VASP, 6 runs (10 atoms): 141 to 259 s each on 32 vCPUs (AMD EPYC, Intel Xeon).", "LDA single point and bands in VASP (10 atoms): 129 s on 32 vCPUs (AMD EPYC).", "HSE06 single point in VASP, 3 runs (10 atoms): 306 to 345 s each on 32 vCPUs (AMD EPYC, Intel Xeon)."]}